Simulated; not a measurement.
{"reaction": "MoH2(EtCp)2 + NH2 → MoH(EtCp)2 + NH3", "what": "Abstraction in the gas: NH2 takes H from Mo.", "abbreviations": {"EtCp": "ethylcyclopentadienyl, C7H9"}, "about": "One reaction of two uncharged molecules in the gas. The first is a precursor for atomic layer or chemical vapour deposition, a fragment of one or the product of its earlier exchanges, and the other a co-reactant, etchant, by-product or radical that it may meet. Such reactions run where doses overlap, and are only analogues of those on a surface. The reaction was listed by rule, so the same pair may react faster in another way, and its molecules may never have been made. Each is taken as a monomer, though some, such as BH3 and many of Al's, dimerise. Formulas show which atoms are joined, and no multiple bonds.", "method": {"program": "PySCF 2.15.1, in Gaussian basis sets with density fitting. Elements beyond Kr have scalar-relativistic core potentials, and lighter ones no relativity.", "search": "The learned potential OrbMol-v2 searched each molecule's shapes, conformers and spins. It sought the path from random guesses with the bonds half made, and by drawing the free molecules together, and followed each saddle down on both sides. Isomers of one complex are taken to interconvert freely.", "structures": "The lowest few forms of each molecule and the lowest path's saddles were relaxed in ωB97X-D3(BJ), in def2-TZVP with def2-SVP on C and H. So were that path's intermediates, and the reactants' complex and the deepest one where the potential binds them by over 34 kJ/mol, in one whole spin. That functional also gave the harmonic vibrations (by finite differences), the dipoles, the Mayer bond orders and the Hirshfeld charges, whose free atoms are spherical, spin-restricted Hartree–Fock ones.", "energies": "Single points on those structures in def2-TZVPD, with no counterpoise correction. ωB97M-V is the main method, and each molecule has the spin that is lowest in it. Open shells are unrestricted, and so is a singlet saddle, pair's complex or molecule with a partly filled d shell, where ωB97X-D3(BJ) finds that lower. Those states were tested for stability only in that functional, from which the others start. The d⁰ molecules of Cr, Ru and Os were tested too, unless a doubt says otherwise, but are taken as open shells only where all four functionals prefer that by 8 kJ/mol or more, since exact exchange favours it. Other singlet molecules are restricted and untested. r²SCAN has no exact exchange, and usually puts barriers too low. Spin–orbit coupling is left out, but for the levels of free O, OH and halogen atoms, which are from separate first-order PBE0 runs in our DFT code.", "thermal_terms": "Ideal gases at 1 bar, of rigid rotors with unscaled harmonic vibrations, each in one conformer. The entropy of modes under about 100 cm⁻¹ is damped by Grimme's formula. All the methods share these terms.", "rates": "Transition-state theory from the free reactants over each saddle, with Eckart's tunnelling. That is in series with their meeting, as hard spheres 5 Å across, and with the products' parting, by detailed balance with such a meeting (or for a single product, with its falling apart at kT/h). They're forward rates, in the limit of high pressure, with any complex in a steady state. An error of 10 kJ/mol changes one eightfold at 300 °C. The shared entropies' error can be tenfold too, and isn't in the spread."}, "known_errors": ["Against measurements on small molecules, ωB97M-V missed three of our five marks. Its reaction enthalpies are off by 7 kJ/mol on average (8%) in 27 cases with no transition metal, which passed, and by 20 (24%) in 14 with one, which missed. Its 16 rates of abstraction are off threefold on average, which passed. Its 12 other rates are off twentyfold, and their changes between like cases by 106%, which missed. The worst are its only two of transition metals: Ti(NMe2)4 with NH3 is ten million times too slow, for no known reason, and Fe(CO)4 with H2, which changes spin, 20,000 times too fast. Its 20 activation energies are off by 7 kJ/mol (42%), which missed. In that order CCSD(T), which lacks that Ti case, is off by 6%, 16%, elevenfold, eightfold and 21%. Four more cases have no calculated rate. Nearly all the rates are of silanes and germanes, and none is of Mo, W, Ru, Rh or Ir, nor of an exchange between centres, a silylation, an addition to an oxo or a transfer of O.", "In 47 random cases with a rate, most of them small, a separate search from other random starts gave one over ten times higher in 1 (2%), by 300,000 times, and over ten times lower in 2.", "DFT refines only the potential's lowest saddle for a stage, unless that fails. "], "molecules": {"MoH2(EtCp)2": {"spin": "singlet", "reacting_bonds": ["Mo–H 1.67 Å, order 0.84"], "charges_e": ["Mo +0.35"], "dipole_D": 0.99, "symmetry_number": 1}, "NH2": {"spin": "doublet", "dipole_D": 1.95, "symmetry_number": 2}, "MoH(EtCp)2": {"spin": "doublet", "charges_e": ["Mo +0.36"], "dipole_D": 0.25, "symmetry_number": 1}, "NH3": {"spin": "singlet", "reacting_bonds": ["N–H 1.01 Å, order 1.00"], "charges_e": ["N -0.33"], "dipole_D": 1.7, "symmetry_number": 3}}, "reaction_enthalpy_at_298_K_kJ_mol": {"ωB97M-V": -171.4, "PW6B95-D3(BJ)": -166.3, "PBE0-D3(BJ)": -164.1, "r²SCAN-D4": -150.6, "range": "20.8 kJ/mol, 13% of their mean size", "signs": "agree"}, "of_which_zero_point_kJ_mol": 14.7, "reaction_entropy_at_298_K_J_mol_K": 0.4, "ωB97M-V_reaction_free_energy_at_1_bar_kJ_mol": {"100 °C": -171.3, "200 °C": -171.1, "300 °C": -170.7, "400 °C": -170.2}, "paths": [{"whole_spin": "doublet", "tries": 224, "path": "The lowest found. A lower one may exist.", "stages": [{"saddle_between": "the reactants' complex and the products' complex, by descents in DFT", "imaginary_mode_cm-1": "114i", "enthalpy_over_the_free_reactants_at_298_K_kJ_mol": {"ωB97M-V": -10.8, "PW6B95-D3(BJ)": -15.6, "PBE0-D3(BJ)": -15.7, "r²SCAN-D4": -16.6, "range": "5.8 kJ/mol, 40% of their mean size", "signs": "agree"}, "of_which_zero_point_kJ_mol": 5.6, "entropy_at_298_K_J_mol_K": -137.2, "parting": ["Mo–H 1.69 Å, order 0.76"], "forming": ["N–H 1.95 Å, order 0.17"], "charge_on_the_first_reactants_atoms_e": 0.04, "spin_on_them": 0.14, "structure_Å": "Mo 0.00 0.00 0.00; C -3.65 1.58 0.34; H -4.72 1.52 0.57; H -3.41 2.63 0.11; H -3.08 1.28 1.23; C -3.30 0.67 -0.84; H -3.89 0.97 -1.72; H -3.59 -0.37 -0.61; C -1.85 0.67 -1.24; C -1.17 -0.40 -1.89; H -1.61 -1.37 -2.15; C 0.15 0.05 -2.22; H 0.90 -0.52 -2.76; C 0.30 1.40 -1.75; H 1.16 2.05 -1.87; C -0.95 1.77 -1.16; H -1.17 2.73 -0.71; C -1.10 -0.67 3.77; H -1.79 -1.06 4.54; H -1.64 0.06 3.15; H -0.30 -0.12 4.29; C -0.55 -1.80 2.91; H -0.01 -2.52 3.56; H -1.37 -2.36 2.44; C 0.41 -1.37 1.83; C 1.31 -0.26 1.89; H 1.34 0.49 2.67; C 2.12 -0.27 0.72; H 2.93 0.43 0.50; C 1.73 -1.40 -0.07; H 2.18 -1.71 -1.00; C 0.66 -2.07 0.61; H 0.16 -2.99 0.30; H -1.40 -0.27 0.86; H -0.10 1.34 1.02; N -0.20 2.72 2.40; H 0.08 3.38 1.66; H -1.21 2.64 2.27"}], "lowest_complexes_found": [{"what": "the reactants' complex", "enthalpy_over_the_free_reactants_at_298_K_kJ_mol": {"ωB97M-V": -15.0, "PW6B95-D3(BJ)": -14.4, "PBE0-D3(BJ)": -16.1, "r²SCAN-D4": -13.5, "range": "2.6 kJ/mol, 18% of their mean size", "signs": "agree"}, "entropy_at_298_K_J_mol_K": -110.3, "parting": ["Mo–H 1.67 Å, order 0.84"], "forming": ["N–H 3.01 Å, order 0.00"], "charge_on_the_first_reactants_atoms_e": 0.04, "spin_on_them": 0.01}]}], "rates": {"°C": [100, 200, 300, 400], "log10_rate_constant_cm3_per_molecule_and_s": {"ωB97M-V": [-12.2, -12.4, -12.5, -12.5], "PW6B95-D3(BJ)": [-11.5, -11.8, -12.0, -12.1], "PBE0-D3(BJ)": [-11.5, -11.8, -12.0, -12.1], "r²SCAN-D4": [-11.3, -11.7, -11.9, -12.1], "range": [0.9, 0.7, 0.6, 0.4]}, "ωB97M-V_log10_chance_per_collision": [-2.9, -3.2, -3.3, -3.4], "ωB97M-V_limited_at_300_°C_by": "a saddle", "ωB97M-V_tunnelling_factor_at_the_highest_saddle": [1.0, 1.0, 1.0, 1.0]}, "doubts": ["Some of these results are doubtful; see the notes after them."], "notes_on_the_results": {"doubts": ["Its highest saddle lies below the free reactants in electronic energy, where transition-state theory overstates the rate. No barrier was sought on the way into the complex before it."]}, "run_times": ["search over shapes, conformers and spins, with the learned potential OrbMol-v2, 2 runs (34 to 35 atoms): 283 to 344 s each on 16 vCPUs (Intel Xeon).", "ωB97X-D3(BJ) relaxations and vibrations, and single points in four functionals, in PySCF, 2 runs (34 to 35 atoms): 4,807 to 12,115 s each on 16 vCPUs (AMD EPYC).", "search over shapes, conformers and spins, with the learned potential OrbMol-v2, 2 runs (3 to 4 atoms): 9 to 12 s each on 4 vCPUs (AMD EPYC).", "ωB97X-D3(BJ) relaxations and vibrations, and single points in four functionals, in PySCF, 2 runs (3 to 4 atoms): 12 to 16 s each on 4 vCPUs (AMD EPYC).", "search for a reaction's path, with the learned potential OrbMol-v2, 2 runs (38 atoms): 1,898 to 2,675 s each on 16 vCPUs (AMD EPYC).", "ωB97X-D3(BJ) saddle search and vibrations, and single points in four functionals, in PySCF (38 atoms): 37,026 s on 16 vCPUs (AMD EPYC).", "ωB97X-D3(BJ) relaxation of a complex, its vibrations, and single points in four functionals, in PySCF (38 atoms): 17,559 s on 16 vCPUs (AMD EPYC)."]}